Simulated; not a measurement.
{"property": "nucleation of a metal on a surface: a small cluster", "metal": "Re", "atoms": 3, "substrate": "monolayer 1T-SnS₂", "series": ["Re clusters on monolayer 1T-SnS₂, by the number of atoms", "Clusters of 3 atoms on monolayer 1T-SnS₂, by the metal", "Clusters of 3 Re atoms, by the substrate"], "slab": "It's one free-standing layer. Its cell has 48 atoms.", "method": "Plane-wave PAW DFT, with a dipole correction, a 2×2 k-mesh and 0.03 eV of Gaussian smearing, from which the energies are extrapolated to none. r²SCAN+rVV10 (cutoff 450 eV) chose the structures. PBEsol (420 eV) and rev-vdW-DF2 (420 eV) relaxed those again wherever they give a value, with no wider search. Each of these has its own lattice constant. In the DFT code each final energy had a search for lower electronic states with collinear spins, which doesn't try every magnetic order. There is no spin–orbit, zero-point or thermal term, and no vibrations were calculated. The free atom is in each method's lowest state, which needn't be the real atom's.", "search": "The learned potentials PET-MAD-S v1.6.0 and PET-OMat-S v1.0.0 (with D3) and a third one relaxed 594 random, grown and altered starts, some of them as deep as the lone adatom, and any that split or came within 4.3 Å of its periodic image was dropped. r²SCAN+rVV10 at 450 eV on a 1×1 k-mesh shifted off Γ began to relax 17 of their low structures, and went on with 3, of which 1 had the full settings. A potential also chose some of the relaxations' steps, but every structure here ends on DFT's own forces (at most 0.06 eV/Å, or 0.08 in the other relaxed methods). HSE06+D3(BJ)'s values for the lowest cluster of 2 are from another structure, which another search had chosen, and which is 0.06 eV lower in that method. The lone adatom was relaxed from a structure that another search had found.", "definitions": "On the learned potentials most of this metal's clusters break bonds of this surface, so flat and heaped ones aren't compared. The energies are of the lowest structure that was met by relaxing clusters onto the surface, and include any reaction, so the binding against free atoms is only a lower bound. A positive binding is a gain.", "known_errors": "This method missed our own marks against measurements. In r²SCAN+rVV10, dimers' binding on metals had a median error of 47% (0.09 eV; always guessing the measured median gives 34%), too strong in 6 of 14, with the right sign in 10 of 11 changes over 0.1 eV. Lone atoms' binding, nearly all on metals, had a median error of 26% (0.53 eV; always guessing the measured median gives 15%), too strong in 21 of 26, with the right sign in 48 of 62 changes over 0.1 eV. Whether the flat cluster of six is the lower gave the observed wetting in 50 of 59 pairs, and wrongly said 'wets' in 9 and 'does not wet' in 0, while guessing that metals alone are wetted gets 50. No nitride, silica or passivated face was among these. A search of twice the effort from another seed, on 5 random pairs of this sort, ended over 0.1 eV lower for 3 of 10 structures and as much higher for 1 (by at most 0.6 eV, or 4% of that one's binding against free atoms).", "doubts": ["Some of these results are doubtful; see the notes after them."], "energies_eV": {"binding per atom, against lone adatoms": {"r²SCAN+rVV10": 1.15, "PBEsol": 0.91, "rev-vdW-DF2": 0.74}, "energy per atom over the bulk metal": {"r²SCAN+rVV10": 1.56, "PBEsol": 1.29, "rev-vdW-DF2": 1.25}, "binding per atom, against free atoms": {"r²SCAN+rVV10": 6.4, "PBEsol": 7.49, "rev-vdW-DF2": 6.83}}, "agreement_on_the_sign": {"binding per atom, against lone adatoms": "all 3 methods agree"}, "structures_in_r²SCAN+rVV10": {"surface_cell_ang": [[14.62, 0.0], [7.31, 12.66]], "lowest": {"shape": "planar", "distances_between_neighbours_ang": [2.54, 2.54, 2.58], "each_atom's_nearest_in_the_slab_ang": ["S 2.31, S 2.31, S 2.50, Sn 2.57", "S 2.30, S 2.30, Sn 2.58, S 2.59", "S 2.31, S 2.31, S 2.50, Sn 2.58"], "heights_over_the_clean_slab's_highest_atom_but_H_ang": [0.19, 0.14, 0.18], "slab_bonds_parted": {"S–Sn": 6}, "largest_move_of_a_slab_atom_but_H_ang": 0.94, "bader_charge_e": 1.6, "atoms'_Hirshfeld_moments_muB": [-0.1, 0.6, -0.1], "moment_of_the_cell_muB": 0.5, "work_function_eV": 5.1, "binding_within_the_cluster_lifted_off_and_frozen_eV": 5.22, "binding_of_that_frozen_cluster_to_the_slab_eV": 13.98, "distance_to_its_periodic_image_ang": 12.0, "atoms_from_its_middle_ang": ["Re -1.28 0.75 0.02", "Re 1.26 0.73 -0.03", "Re 0.01 -1.48 0.01"], "nearest_slab_atoms_ang": ["S 2.29 -1.30 0.30", "S 0.02 2.64 0.33", "S -2.26 -1.31 0.34", "S 0.03 -3.98 -0.13", "S -3.43 2.01 -0.12", "Sn -1.73 1.04 -2.50", "Sn 0.04 -2.02 -2.51", "Sn 1.83 1.06 -2.53", "S 3.50 2.02 -0.14"]}}, "lone_adatom": {"binding_against_the_free_atom_eV": {"r²SCAN+rVV10": 5.25, "PBEsol": 6.58, "rev-vdW-DF2": 6.09}, "in_r²SCAN+rVV10": {"each_atom's_nearest_in_the_slab_ang": ["S 2.21, S 2.21, S 2.22"], "heights_over_the_clean_slab's_highest_atom_but_H_ang": [-0.24], "largest_move_of_a_slab_atom_but_H_ang": 1.05, "bader_charge_e": 0.75, "atoms'_Hirshfeld_moments_muB": [0.0], "moment_of_the_cell_muB": 0.0, "work_function_eV": 5.48}}, "free_atom's_unpaired_electrons": {"r²SCAN+rVV10": 5.0, "PBEsol": 5.0, "rev-vdW-DF2": 5.0, "HSE06+D3(BJ)": 5.0}, "bulk_metal_cohesive_energy_eV": {"r²SCAN+rVV10": 7.96, "PBEsol": 8.79, "rev-vdW-DF2": 8.08}, "clean_slab_in_r²SCAN+rVV10": {"band_edges_from_the_vacuum_on_a_3x3_mesh_through_Gamma_eV": [-7.12, -5.16]}, "other_runs": "Those of the lone adatom, the clean slab and the other references are in this pair's record of two atoms, and each smaller cluster's in its own.", "notes_on_the_results": {"doubts": ["On the learned potentials, bonds of the slab parted under 52% of the clusters of four that were let down on it. Such structures are many, so a lower one may well have been missed, for the lone adatom too."]}, "run_times": ["relaxations with a learned potential, and not DFT, 2 runs (51 atoms): 10 to 11 s each on one shared H100.", "search for a cluster's structures on the learned potential PET-MAD-S v1.6.0 (51 atoms): 594 s on 8 vCPUs (AMD EPYC).", "search for a cluster's structures on the learned potential PET-OMat-S v1.0.0 (51 atoms): 437 s on 8 vCPUs (AMD EPYC).", "r²SCAN+rVV10 points of a first look at a cluster, in the DFT code, 4 runs (51 atoms): 15 to 20 s each on one H100.", "r²SCAN+rVV10 points of a first look at a cluster (first steps chosen on PET-MAD-S v1.6.0, corrected to them), in the DFT code, 5 runs (51 atoms): 22 to 29 s each on one H100.", "r²SCAN+rVV10 points of a first look at a cluster (first steps chosen on PET-OMat-S v1.0.0, corrected to them), in the DFT code, 8 runs (51 atoms): 21 to 24 s each on one H100.", "r²SCAN+rVV10 points that relax a cluster (first steps chosen on PET-OMat-S v1.0.0, corrected to them), in the DFT code, 2 runs (51 atoms): 20 to 26 s each on one H100.", "r²SCAN+rVV10 points that relax a cluster, in the DFT code (51 atoms): 13 s on one H100.", "r²SCAN+rVV10 points that relax a cluster, with the search for lower states (first steps chosen on PET-OMat-S v1.0.0, corrected to them), in the DFT code (51 atoms): 41 s on one H100.", "search for a cluster's structures at the lone adatom's depth, on the learned potential PET-MAD-S v1.6.0, 2 runs (51 atoms): 50 to 64 s each on 16 vCPUs (AMD EPYC).", "search for a cluster's structures at the lone adatom's depth, on the learned potential PET-OMat-S v1.0.0, 2 runs (51 atoms): 44 to 51 s each on 16 vCPUs (AMD EPYC, Intel Xeon).", "PBEsol points that relax a cluster, with the search for lower states (first steps chosen on PET-OMat-S v1.0.0, corrected to them), in the DFT code (51 atoms): 29 s on one H100.", "rev-vdW-DF2 points that relax a cluster, with the search for lower states (first steps chosen on PET-OMat-S v1.0.0, corrected to them), in the DFT code (51 atoms): 27 s on one H100.", "r²SCAN+rVV10 single points of a cluster lifted off its slab, with the search for lower states, in the DFT code (3 atoms): 17 s on one H100."]}